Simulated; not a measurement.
{"series": "Selective deposition: each precursor on a layer of Si(nBu)(OH)₃ [butyltrihydroxysilane] on bare TiN(100)", "what_changes": "the precursor", "about": "These values are gathered from the members' own records, and the series may have further members that aren't given here. A pair of members is compared in the methods that have both. The methods disagree on it if two put it in opposite orders, each by more than any stated margin, and it's otherwise too close to tell if one is within that margin. Signs are counted likewise. A percentage is null where the mean size is within the margin. Agreement between methods doesn't show that they're right.", "quantities": [{"quantity": "the whole precursor's adsorption energy on the full layer, in eV", "methods_and_checks": ["Plane-wave PAW DFT on slabs in the DFT code. Learned potentials proposed the structures, r²SCAN+rVV10 converged them, and any other method is a single point on those. Energies have no zero-point terms. Each member has the fastest of its searched reactions, by transition-state theory at 250 °C and 10 Pa, so the sort can change along the series. A product can fall back until its by-product leaves, or until a further step uses it up, which is assumed to take a second. An H atom that splits off an arriving molecule on a metal is assumed not to return. The layer is one packing in a small periodic cell, on an ideal slab, and a missing molecule repeats in every cell. A real layer has a range of gaps, and boundaries and dirt, and can spread aside to make room. A co-reactant can also change it, as by hydrolysing a silane's remaining ligands. So these numbers don't say whether a real film grows. No barrier in a layer has been checked against a measurement. Forty cases on layers were searched again, from another seed and with twice the effort. In r²SCAN+rVV10, 76 bound states moved by 0.06 eV on average (5% of the binding), and three were lower by 0.2 to 0.9 eV. 126 reactions' tops moved by 0.15 eV (13% of their mean distance from the gas's level): 12 were lower by 0.2 to 1.3 eV, and 14 higher by 0.2 to 1.0. So the fastest rate at 250 °C moved over a hundredfold on 17 of 75 faces. Both searches share their potentials and their rules for sites, and can miss the same path. These are calculated steps on ideal slabs, and no forecast of whether or where a film grows, even where the methods agree. A rule that we built on such steps called 22 of 50 published cases of selective deposition rightly (44%), where always saying “no selectivity” gets 25."], "members": [{"member": "Mo(CO)₆ [hexacarbonylmolybdenum]", "r²SCAN+rVV10": -0.32, "rev-vdW-DF2": -0.26, "optB88-vdW": -0.43}, {"member": "MoO₂Cl₂ [dichlorodioxomolybdenum]", "r²SCAN+rVV10": -0.39, "rev-vdW-DF2": -0.32, "optB88-vdW": -0.46}, {"member": "RuO₄ [ruthenium tetroxide]", "r²SCAN+rVV10": -0.63, "rev-vdW-DF2": -0.48, "optB88-vdW": -0.63}]}, {"quantity": "the energy of the fastest reaction's top on the full layer, from the reactants, in eV"}, {"quantity": "the whole precursor's adsorption energy on the layer with one molecule missing, in eV", "methods_and_checks": ["Plane-wave PAW DFT on slabs in the DFT code. Learned potentials proposed the structures, r²SCAN+rVV10 converged them, and any other method is a single point on those. Energies have no zero-point terms. Each member has the fastest of its searched reactions, by transition-state theory at 250 °C and 10 Pa, so the sort can change along the series. A product can fall back until its by-product leaves, or until a further step uses it up, which is assumed to take a second. An H atom that splits off an arriving molecule on a metal is assumed not to return. The layer is one packing in a small periodic cell, on an ideal slab, and a missing molecule repeats in every cell. A real layer has a range of gaps, and boundaries and dirt, and can spread aside to make room. A co-reactant can also change it, as by hydrolysing a silane's remaining ligands. So these numbers don't say whether a real film grows. No barrier in a layer has been checked against a measurement. Forty cases on layers were searched again, from another seed and with twice the effort. In r²SCAN+rVV10, 76 bound states moved by 0.06 eV on average (5% of the binding), and three were lower by 0.2 to 0.9 eV. 126 reactions' tops moved by 0.15 eV (13% of their mean distance from the gas's level): 12 were lower by 0.2 to 1.3 eV, and 14 higher by 0.2 to 1.0. So the fastest rate at 250 °C moved over a hundredfold on 17 of 75 faces. Both searches share their potentials and their rules for sites, and can miss the same path. These are calculated steps on ideal slabs, and no forecast of whether or where a film grows, even where the methods agree. A rule that we built on such steps called 22 of 50 published cases of selective deposition rightly (44%), where always saying “no selectivity” gets 25."], "members": [{"member": "Mo(CO)₆ [hexacarbonylmolybdenum]", "r²SCAN+rVV10": -0.63, "rev-vdW-DF2": -0.51, "optB88-vdW": -0.8}, {"member": "MoO₂Cl₂ [dichlorodioxomolybdenum]", "note": "It binds more strongly beyond a barrier to its entry.", "r²SCAN+rVV10": -1.18, "rev-vdW-DF2": -0.77, "optB88-vdW": -1.04}, {"member": "RuO₄ [ruthenium tetroxide]", "note": "It's held by a transfer of charge, with no bond, and so this depends on its coverage.", "r²SCAN+rVV10": -1.6, "rev-vdW-DF2": -1.1, "optB88-vdW": -1.39}]}, {"quantity": "the energy of the fastest reaction's top on the layer with one molecule missing, from the reactants, in eV"}]}